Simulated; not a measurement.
{"series": "Competing phases: perovskite ATiO₃ with 6 Y for A and 6 Al for Ti in 8 formula units, with its cations in a quasi-random order, stress-free", "what_changes": "A", "about": "These values are gathered from the members' own records, and the series may have further members that aren't given here. A pair of members is compared in the methods that have both. The methods disagree on it if two put it in opposite orders, each by more than any stated margin, and it's otherwise too close to tell if one is within that margin. Signs are counted likewise. A percentage is null where the mean size is within the margin. Agreement between methods doesn't show that they're right.", "quantities": [{"quantity": "its energy over the compounds into which it could split, in meV per formula unit", "methods_and_checks": ["DFT in VASP at 0 K, in small ordered cells, from structures that the learned potential PET-MAD proposed. Each functional has its own relaxations, but for HSE06, which is on the r²SCAN+rVV10 structures. For such cells it has no check against measurements. A doped cell is one arrangement in one shape of cell, either of which can decide the sign of a change."], "members": [{"member": "Ba", "note": "As the cell repeats, its remaining Ba and Ti atoms form endless rows of sites under 4 Å apart.", "r²SCAN+rVV10": 329.6, "PBEsol": 307.1, "LDA": 305.5, "HSE06": 334.0}, {"member": "Ca", "note": "As the cell repeats, its remaining Ca and Ti atoms form endless rows of sites under 4 Å apart. ", "r²SCAN+rVV10": 59.5, "PBEsol": 50.8, "LDA": 49.1, "HSE06": 60.2}, {"member": "Sr", "note": "As the cell repeats, its remaining Sr and Ti atoms form endless rows of sites under 4 Å apart.", "r²SCAN+rVV10": 167.7, "PBEsol": 151.5, "LDA": 147.3, "HSE06": 174.1}], "agreement": {"margin": 1.5, "all methods": {"on_each_member's_sign": {"agree": 3, "disagree": 0}, "on_each_pair's_order": {"agree": 3, "disagree": 0}}, "PBEsol against r²SCAN+rVV10": {"on_each_member's_sign": {"agree": 3, "disagree": 0}, "on_each_pair's_order": {"agree": 3, "disagree": 0}, "mean_difference": -15.8, "mean_absolute_difference_as_percent_of_the_mean_size": 8.5, "mean_absolute_difference_in_changes_between_members_as_percent_of_their_mean_size": 5.1}, "LDA against r²SCAN+rVV10": {"on_each_member's_sign": {"agree": 3, "disagree": 0}, "on_each_pair's_order": {"agree": 3, "disagree": 0}, "mean_difference": -18.3, "mean_absolute_difference_as_percent_of_the_mean_size": 9.9, "mean_absolute_difference_in_changes_between_members_as_percent_of_their_mean_size": 5.1}, "HSE06 against r²SCAN+rVV10": {"on_each_member's_sign": {"agree": 3, "disagree": 0}, "on_each_pair's_order": {"agree": 3, "disagree": 0}, "mean_difference": 3.83, "mean_absolute_difference_as_percent_of_the_mean_size": 2.1, "mean_absolute_difference_in_changes_between_members_as_percent_of_their_mean_size": 2.1}}}]}